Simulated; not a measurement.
{"reaction": "NbI5 + SiH2Cl2 → NbClI4 + SiH2ClI", "what": "Exchange of ligands in the gas: I on Nb changes places with Cl on the Si of SiH2Cl2.", "about": "One reaction of two uncharged molecules in the gas. The first is a precursor for atomic layer or chemical vapour deposition, a fragment of one or the product of its earlier exchanges, and the other a co-reactant, etchant, by-product or radical that it may meet. Such reactions run where doses overlap, and are only analogues of those on a surface. The reaction was listed by rule, so the same pair may react faster in another way, and its molecules may never have been made. Each is taken as a monomer, though some, such as BH3 and many of Al's, dimerise. Formulas show which atoms are joined, and no multiple bonds.", "method": {"program": "PySCF 2.15.1, in Gaussian basis sets with density fitting. Elements beyond Kr have scalar-relativistic core potentials, and lighter ones no relativity.", "search": "The learned potential OrbMol-v2 searched each molecule's shapes, conformers and spins. It sought the path from random guesses with the bonds half made, and by drawing the free molecules together, and followed each saddle down on both sides. Isomers of one complex are taken to interconvert freely.", "structures": "The lowest few forms of each molecule and the lowest path's saddles were relaxed in ωB97X-D3(BJ), in def2-TZVP with def2-SVP on C and H. So were that path's intermediates, and the reactants' complex and the deepest one where the potential binds them by over 34 kJ/mol, in one whole spin. That functional also gave the harmonic vibrations (by finite differences), the dipoles, the Mayer bond orders and the Hirshfeld charges, whose free atoms are spherical, spin-restricted Hartree–Fock ones.", "energies": "Single points on those structures in def2-TZVPD, with no counterpoise correction. ωB97M-V is the main method, and each molecule has the spin that is lowest in it. Open shells are unrestricted, and so is a singlet saddle, pair's complex or molecule with a partly filled d shell, where ωB97X-D3(BJ) finds that lower. Those states were tested for stability only in that functional, from which the others start. The d⁰ molecules of Cr, Ru and Os were tested too, unless a doubt says otherwise, but are taken as open shells only where all four functionals prefer that by 8 kJ/mol or more, since exact exchange favours it. Other singlet molecules are restricted and untested. r²SCAN has no exact exchange, and usually puts barriers too low. Spin–orbit coupling is left out, but for the levels of free O, OH and halogen atoms, which are from separate first-order PBE0 runs in our DFT code.", "CCSD(T)": "On restricted Hartree–Fock orbitals with a frozen core, in def2-TZVPP, plus MP2's change on going to def2-QZVPP. It isn't extrapolated to a complete basis. Transition metals' outer s and p shells, and the d shells of Ga to Br and In to I, are correlated in these valence bases with no counterpoise correction, which overbinds their saddles and complexes (by up to 26 kJ/mol, or 39%, in a few tests in MP2).", "thermal_terms": "Ideal gases at 1 bar, of rigid rotors with unscaled harmonic vibrations, each in one conformer. The entropy of modes under about 100 cm⁻¹ is damped by Grimme's formula. All the methods share these terms.", "rates": "Transition-state theory from the free reactants over each saddle, with Eckart's tunnelling. That is in series with their meeting, as hard spheres 5 Å across, and with the products' parting, by detailed balance with such a meeting (or for a single product, with its falling apart at kT/h). They're forward rates, in the limit of high pressure, with any complex in a steady state. An error of 10 kJ/mol changes one eightfold at 300 °C. The shared entropies' error can be tenfold too, and isn't in the spread."}, "known_errors": ["Against measurements on small molecules, ωB97M-V missed three of our five marks. Its reaction enthalpies are off by 7 kJ/mol on average (8%) in 27 cases with no transition metal, which passed, and by 20 (24%) in 14 with one, which missed. Its 16 rates of abstraction are off threefold on average, which passed. Its 12 other rates are off twentyfold, and their changes between like cases by 106%, which missed. The worst are its only two of transition metals: Ti(NMe2)4 with NH3 is ten million times too slow, for no known reason, and Fe(CO)4 with H2, which changes spin, 20,000 times too fast. Its 20 activation energies are off by 7 kJ/mol (42%), which missed. In that order CCSD(T), which lacks that Ti case, is off by 6%, 16%, elevenfold, eightfold and 21%. Four more cases have no calculated rate. Nearly all the rates are of silanes and germanes, and none is of Mo, W, Ru, Rh or Ir, nor of an exchange between centres, a silylation, an addition to an oxo or a transfer of O.", "In 47 random cases with a rate, most of them small, a separate search from other random starts gave one over ten times higher in 1 (2%), by 300,000 times, and over ten times lower in 2.", "DFT refines only the potential's lowest saddle for a stage, unless that fails. "], "molecules": {"NbI5": {"spin": "singlet", "reacting_bonds": ["Nb–I 2.60 Å, order 1.27"], "charges_e": ["Nb +0.46"], "dipole_D": 0.14, "symmetry_number": 6}, "SiH2Cl2": {"spin": "singlet", "reacting_bonds": ["Si–Cl 2.04 Å, order 1.18"], "charges_e": ["Si +0.35"], "dipole_D": 1.23, "symmetry_number": 2}, "NbClI4": {"spin": "singlet", "reacting_bonds": ["Nb–Cl 2.30 Å, order 1.17"], "charges_e": ["Nb +0.51"], "dipole_D": 0.42, "symmetry_number": 3}, "SiH2ClI": {"spin": "singlet", "reacting_bonds": ["Si–I 2.41 Å, order 1.18"], "charges_e": ["Si +0.30"], "dipole_D": 1.06, "symmetry_number": 1}}, "reaction_enthalpy_at_298_K_kJ_mol": {"ωB97M-V": 4.8, "PW6B95-D3(BJ)": 12.5, "PBE0-D3(BJ)": 8.2, "r²SCAN-D4": 4.0, "CCSD(T)": 14.8, "range": "10.8 kJ/mol, 122% of their mean size", "signs": "agree"}, "of_which_zero_point_kJ_mol": -0.4, "reaction_entropy_at_298_K_J_mol_K": 15.0, "ωB97M-V_reaction_free_energy_at_1_bar_kJ_mol": {"100 °C": -1.1, "200 °C": -3.0, "300 °C": -5.1, "400 °C": -7.3}, "paths": [{"whole_spin": "singlet", "tries": 192, "path": "The lowest found. A lower one may exist.", "stages": [{"saddle_between": "the reactants' complex and the products' complex, by descents in DFT", "imaginary_mode_cm-1": "130i", "enthalpy_over_the_free_reactants_at_298_K_kJ_mol": {"ωB97M-V": 71.8, "PW6B95-D3(BJ)": 57.1, "PBE0-D3(BJ)": 61.7, "r²SCAN-D4": 77.0, "range": "19.9 kJ/mol, 30% of their mean size", "signs": "agree"}, "of_which_zero_point_kJ_mol": 2.6, "entropy_at_298_K_J_mol_K": -183.7, "parting": ["Nb–I 2.81 Å, order 0.81", "Si–Cl 2.27 Å, order 0.72"], "forming": ["Nb–Cl 2.62 Å, order 0.56", "Si–I 2.72 Å, order 0.64"], "charge_on_the_first_reactants_atoms_e": 0.11, "structure_Å": "Nb 0.00 0.00 0.00; I 2.50 -0.36 -0.60; I 0.49 1.99 1.67; I -0.59 -1.68 1.85; I -2.58 1.11 -0.10; I -0.88 -1.53 -1.97; Cl -3.85 3.32 -2.20; Si -2.08 2.26 -2.52; H -2.35 1.01 -3.24; H -1.45 3.29 -3.37; Cl 0.05 1.87 -1.83"}]}], "rates": {"°C": [100, 200, 300, 400], "log10_rate_constant_cm3_per_molecule_and_s": {"ωB97M-V": [-26.1, -23.9, -22.4, -21.3], "PW6B95-D3(BJ)": [-24.1, -22.3, -21.0, -20.2], "PBE0-D3(BJ)": [-24.7, -22.8, -21.5, -20.5], "r²SCAN-D4": [-26.9, -24.5, -22.9, -21.7], "range": [2.8, 2.2, 1.9, 1.5]}, "ωB97M-V_log10_chance_per_collision": [-16.5, -14.3, -12.8, -11.8], "ωB97M-V_limited_at_300_°C_by": "a saddle", "ωB97M-V_tunnelling_factor_at_the_highest_saddle": [1.0, 1.0, 1.0, 1.0]}, "run_times": ["search over shapes, conformers and spins, with the learned potential OrbMol-v2, 4 runs (5 to 6 atoms): 13 to 25 s each on 4 vCPUs (AMD EPYC, Intel Xeon).", "ωB97X-D3(BJ) relaxations and vibrations, and single points in four functionals, in PySCF, 2 runs (6 atoms): 1,816 to 2,190 s each on 8 vCPUs (AMD EPYC, Intel Xeon).", "ωB97X-D3(BJ) relaxations and vibrations, and single points in four functionals, in PySCF, 2 runs (5 atoms): 66 to 95 s each on 4 vCPUs (AMD EPYC).", "search for a reaction's path, with the learned potential OrbMol-v2, 2 runs (11 atoms): 204 to 247 s each on 16 vCPUs (AMD EPYC, Intel Xeon).", "ωB97X-D3(BJ) saddle search and vibrations, and single points in four functionals, in PySCF (11 atoms): 8,967 s on 16 vCPUs (AMD EPYC).", "CCSD(T) in a triple-zeta basis, and MP2 in that and a quadruple-zeta one, in PySCF (6 atoms): 2,899 s on 32 vCPUs (AMD EPYC).", "CCSD(T) in a triple-zeta basis, and MP2 in that and a quadruple-zeta one, in PySCF, 2 runs (5 atoms): 63 to 82 s each on 4 vCPUs (AMD EPYC).", "CCSD(T) in a triple-zeta basis, and MP2 in that and a quadruple-zeta one, in PySCF (6 atoms): 3,203 s on 16 vCPUs (AMD EPYC)."]}